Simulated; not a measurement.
{"material": "P6₃/mmc BaAgP(0001) on P6₃/mmc MoSe₂(0001)", "family": "junctions of semiconductors and insulators", "design": {"substrate": "MoSe2", "film": "BaAgP", "fit": 1}, "method": "One abrupt interface between two stoichiometric slabs in vacuum, at 0 K, with the film strained to the substrate. Indices are on the axes of each space group's standard setting. Each crystal was relaxed beforehand in r²SCAN+rVV10 in VASP. The learned potential PET-MAD ranked its faces and endings, and with D3 chose the arrangement, and but for magnetic metals and some other magnets set the film's thinning and inner displacements and each slab's far face, which DFT holds as they are. r²SCAN+rVV10 in our DFT code (PAW, 480 eV, dipole correction) relaxed up to 6 Å on each side of the interface, and the same atoms of each slab alone, for up to three pairs of endings. The values are those of the pair with the highest work of separation less the cost of its two cuts, which is the potential's less what the bare slabs gain in DFT. Band edges are those of the unstrained bulk crystals in HSE06, plus any spin–orbit shift from r²SCAN in VASP, lined up by the atoms' potentials in each slab's middle, and followed to the interface along any field there.", "check_against_measurements": {"summary": "The valence offsets were compared with published measurements on 103 pairs, whatever face was measured, and the conduction offsets on 40, many of them derived from measured gaps. They were 0.91 and 0.93 eV off (root mean square). Half of the valence offsets were within 0.38 eV, but 19 missed by over 1 eV, and the worst by 3.9 eV. Sorted afterwards, those with a face that is said to be made neutral by a partly filled plane, or with a warning of a field, did no better than predicting no change, and those with a gap of over 6 eV were about 1.2 eV off. The work and the dipole are unchecked. About a fifth of the library was added after this comparison: most of its magnets, ordered alloys and semimetals, every crystal of over 24 atoms, and those with Pr, Nd or a noble gas.", "properties": {"valence offset": {"bar": "missed, with a mean error in a change of 0.92 eV, against a bar of 0.35 and 1.76 for predicting no change", "least_change_taken_as_resolved": "0.95 eV"}, "conduction offset": {"bar": "missed, with a mean error in a change of 0.70 eV, against a bar of 0.35 and 1.42 for predicting no change", "least_change_taken_as_resolved": "0.95 eV"}}}, "warnings": ["Nothing tests how far the two crystals would react in time, or whether this interface could be grown. Other faces, endings or oxygen contents can give very different values."], "caution": "Some of these results are doubtful; see the notes after them.", "substrate": {"formula": "MoSe2", "space_group": "P6_3/mmc", "lattice_lengths_A": [3.31, 3.31, 13.126], "face": "(0001)", "cells_in_the_ending": 1, "outer_planes_before_relaxing": "Se, Mo at 1.7 Å", "on_the_relaxed_bare_face": "each element's outermost atom lies at a depth of 0.0 Å for Se and 1.7 Å for Mo", "hse06_gap_eV": 1.4, "r2scan_rvv10_gap_without_spin_orbit_coupling_eV": 1.0, "spin_orbit_coupling_included": true, "bare_ionisation_energy_eV": 5.4, "bare_electron_affinity_eV": 4.0}, "film": {"formula": "BaAgP", "space_group": "P6_3/mmc", "lattice_lengths_A": [4.484, 4.484, 8.865], "face": "(0001)", "cells_in_the_ending": 2, "outer_planes_before_relaxing": "Ba, Ag₂P₂ at 2.2 Å", "on_the_relaxed_bare_face": "each element's outermost atom lies at a depth of 0.0 Å for Ba, 1.7 Å for P and 1.7 Å for Ag", "note": "The lattice lengths are the unstrained crystal's, and the bare levels the strained film's.", "hse06_gap_eV": 0.73, "r2scan_rvv10_gap_without_spin_orbit_coupling_eV": 0.39, "spin_orbit_coupling_included": true, "bare_ionisation_energy_eV": 1.97, "bare_electron_affinity_eV": 1.23}, "fit": "4 cells of BaAgP(0001) on 7 of MoSe₂(0001), with [11-20] along [5-4-10], in 66.4 Å² and 144 atoms; the film is strained by −2.3% and −2.3% in the plane and +2.1% along its normal", "values": {"valence_offset_eV": 1.02, "conduction_offset_eV": 0.36, "work_of_separation_J_per_m2": 0.63, "shortest_distance_across_A": 3.27, "interface_dipole_eV": -2.4, "alignment": "staggered (type II), with the lower conduction edge in MoSe₂ and the higher valence edge in BaAgP"}, "standard_errors": {"valence_offset_eV": 0.2, "conduction_offset_eV": 0.2, "interface_dipole_eV": 0.2}, "definitions": {"valence_offset_eV": "The film's valence edge less the substrate's.", "conduction_offset_eV": "The film's conduction edge less the substrate's.", "work_of_separation_J_per_m2": "The energy to part the interface into two relaxed slabs, with the film still strained.", "shortest_distance_across_A": "The shortest distance between an atom of the substrate and one of the film.", "interface_dipole_eV": "How far joining raises the film's levels against the substrate's, from where a common vacuum level puts them.", "standard_errors": "Rough allowances for tied endings, a field in a slab, charge in r²SCAN's bands or a semimetal's gap on the k-mesh. They aren't statistical, and leave out the method's own error."}, "search": ["the learned potential PET-MAD, with D3's dispersion, relaxed 32 placings, and has a work of separation of 0.82 J/m² for this one", "MoSe₂ ends, before relaxing and in one cell of its face, in Se, Mo at 1.7 Å", "BaAgP(0001) is made neutral by a partly filled outer plane, and ends, before relaxing and in 2 cells of its face, in Ba, Ag₂P₂ at 2.2 Å"], "other_endings": [], "bonding": "shortest distance across 3.27 Å (Ba–Se, the film's atom first); contacts within 1.17 times their covalent radii and 0.7 Å of both atoms' shortest: Ba–Se 9.0 per nm² at 3.27–3.57 Å", "structure": {"cell_A": [[-1.655, 8.6, 0.0], [-6.62, -5.733, 0.0], [0.0, 0.0, 61.44]], "symbols": "Se Mo Se Se Mo Se Se Mo Se Se Mo Se Se Mo Se Se Mo Se Se Mo Se Se Mo Se Se Mo Se Se Mo Se Se Mo Se Se Mo Se Se Mo Se Se Mo Se Se Mo Se Se Mo Se Se Mo Se Se Mo Se Se Mo Se Se Mo Se Se Mo Se Se Mo Se Se Mo Se Se Mo Se Se Mo Se Se Mo Se Se Mo Se Se Mo Se Ba Ag P Ag P Ba Ba Ag P Ag P Ba Ba Ag P Ag P Ba Ba Ag P Ag P Ba Ba Ag P Ag P Ba Ba Ag P Ag P Ba Ba Ag P Ag P Ba Ba Ag P Ag P Ba Ba Ag P Ag P Ba Ba Ag P Ag P Ba", "substrate_atoms": 84, "positions_from_the_learned_potential_A": [[-3.31, -1.91, 6.81], [-4.96, -0.96, 8.46], [-3.31, -1.91, 10.11], [-4.96, -0.96, 13.4], [-3.31, -1.91, 15.06], [-4.96, -0.96, 16.72], [-3.31, -1.91, 19.96], [-4.96, -0.96, 21.62], [-3.31, -1.91, 23.28], [-4.96, -0.95, 26.55], [-3.29, -1.91, 28.2], [-4.94, -0.97, 29.81], [-4.96, 0.96, 6.81], [-6.62, 1.91, 8.46], [-4.96, 0.95, 10.11], [-6.62, 1.91, 13.4], [-4.96, 0.96, 15.06], [-6.62, 1.91, 16.72], [-4.96, 0.96, 19.96], [-6.62, 1.91, 21.62], [-4.96, 0.96, 23.28], [-6.63, 1.92, 26.57], [-4.96, 0.97, 28.21], [-6.63, 1.91, 29.87], [-1.65, 0.96, 6.81], [-3.31, 1.91, 8.46], [-1.65, 0.95, 10.11], [-3.31, 1.91, 13.4], [-1.66, 0.96, 15.06], [-3.31, 1.91, 16.72], [-1.66, 0.96, 19.96], [-3.31, 1.91, 21.62], [-1.66, 0.96, 23.28], [-3.32, 1.92, 26.55], [-1.69, 0.95, 28.2], [-3.32, 1.91, 29.89], [-3.31, 3.82, 6.81], [-4.96, 4.78, 8.46], [-3.31, 3.82, 10.11], [-4.96, 4.78, 13.4], [-3.31, 3.82, 15.06], [-4.96, 4.78, 16.72], [-3.31, 3.82, 19.96], [-4.96, 4.78, 21.62], [-3.31, 3.82, 23.28], [-4.97, 4.77, 26.56], [-3.32, 3.81, 28.22], [-4.95, 4.79, 29.86], [-6.62, 3.82, 6.81], [-6.62, -3.82, 8.46], [-6.62, 3.82, 10.11], [-6.62, -3.82, 13.4], [-6.62, 3.82, 15.06], [-6.62, -3.82, 16.72], [-6.62, 3.82, 19.96], [-6.62, -3.82, 21.62], [-6.62, 3.82, 23.28], [-6.63, -3.82, 26.56], [-6.63, 3.83, 28.22], [-6.67, -3.79, 29.81], [-6.62, -1.91, 6.81], [-1.65, 4.78, 8.46], [-6.62, -1.91, 10.11], [-1.66, 4.78, 13.4], [-6.62, -1.91, 15.06], [-1.66, 4.78, 16.72], [-6.62, -1.91, 19.96], [-1.66, 4.78, 21.62], [-6.62, -1.91, 23.28], [-1.68, 4.79, 26.55], [-6.64, -1.89, 28.19], [-1.67, 4.78, 29.86], [-1.65, 6.69, 6.81], [-1.65, -0.96, 8.46], [-1.65, 6.69, 10.11], [-1.66, -0.96, 13.4], [-1.66, 6.69, 15.06], [-1.66, -0.96, 16.72], [-1.66, 6.69, 19.96], [-1.66, -0.96, 21.62], [-1.66, 6.69, 23.28], [-1.66, -0.95, 26.54], [-1.68, 6.7, 28.22], [-1.66, -0.95, 29.87], [-2.01, -1.58, 54.63], [-2.02, 5.11, 52.66], [-3.78, 0.31, 52.91], [-5.57, 2.19, 52.94], [-7.95, 1.74, 52.48], [-2.17, -1.61, 50.47], [-6.21, -0.16, 50.48], [-3.78, 0.32, 48.21], [-2.12, 5.09, 48.21], [-7.92, 1.75, 48.21], [-5.43, 2.23, 48.21], [-2.12, -1.59, 45.95], [-6.26, -0.16, 45.95], [-2.12, 5.09, 43.69], [-3.78, 0.32, 43.69], [-5.43, 2.23, 43.69], [-7.92, 1.75, 43.69], [-2.12, -1.59, 41.42], [-6.26, -0.16, 41.42], [-3.78, 0.32, 39.16], [-2.12, 5.09, 39.16], [-7.92, 1.75, 39.16], [-5.43, 2.23, 39.16], [-2.08, -1.58, 36.83], [-6.3, -0.18, 36.85], [-2.23, 5.06, 34.48], [-3.8, 0.31, 34.85], [-5.33, 2.23, 34.67], [-7.9, 1.75, 34.61], [-6.27, -0.14, 32.61], [-2.84, 2.72, 54.63], [-1.19, 0.81, 52.66], [-4.61, 4.61, 52.91], [-4.74, -2.11, 52.94], [-7.12, -2.56, 52.48], [-3.0, 2.69, 50.47], [-5.38, -4.45, 50.48], [-4.61, 4.62, 48.21], [-1.3, 0.79, 48.21], [-7.09, -2.55, 48.21], [-4.61, -2.07, 48.21], [-2.95, 2.7, 45.95], [-5.43, -4.46, 45.95], [-1.3, 0.79, 43.69], [-4.61, 4.62, 43.69], [-4.61, -2.07, 43.69], [-7.09, -2.55, 43.69], [-2.95, 2.7, 41.42], [-5.43, -4.46, 41.42], [-4.61, 4.62, 39.16], [-1.3, 0.79, 39.16], [-7.09, -2.55, 39.16], [-4.61, -2.07, 39.16], [-2.9, 2.7, 36.83], [-5.48, -4.47, 36.85], [-1.39, 0.77, 34.45], [-4.63, 4.61, 34.89], [-4.52, -2.05, 34.64], [-7.06, -2.56, 34.57], [-5.27, -4.49, 32.6]], "relaxed_positions_A": [[-3.31, -1.91, 6.81], [-4.96, -0.96, 8.46], [-3.31, -1.91, 10.11], [-4.96, -0.96, 13.4], [-3.31, -1.91, 15.06], [-4.96, -0.96, 16.72], [-3.31, -1.91, 19.96], [-4.96, -0.96, 21.62], [-3.31, -1.91, 23.28], [-4.96, -0.95, 26.49], [-3.29, -1.93, 28.14], [-4.94, -0.97, 29.76], [-4.96, 0.96, 6.81], [-6.62, 1.91, 8.46], [-4.96, 0.95, 10.11], [-6.62, 1.91, 13.4], [-4.96, 0.96, 15.06], [-6.62, 1.91, 16.72], [-4.96, 0.96, 19.96], [-6.62, 1.91, 21.62], [-4.96, 0.96, 23.28], [-6.63, 1.92, 26.5], [-4.97, 0.97, 28.15], [-6.64, 1.92, 29.82], [-1.65, 0.96, 6.81], [-3.31, 1.91, 8.46], [-1.65, 0.95, 10.11], [-3.31, 1.91, 13.4], [-1.66, 0.96, 15.06], [-3.31, 1.91, 16.72], [-1.66, 0.96, 19.96], [-3.31, 1.91, 21.62], [-1.66, 0.96, 23.28], [-3.32, 1.92, 26.49], [-1.68, 0.94, 28.14], [-3.32, 1.91, 29.82], [-3.31, 3.82, 6.81], [-4.96, 4.78, 8.46], [-3.31, 3.82, 10.11], [-4.96, 4.78, 13.4], [-3.31, 3.82, 15.06], [-4.96, 4.78, 16.72], [-3.31, 3.82, 19.96], [-4.96, 4.78, 21.62], [-3.31, 3.82, 23.28], [-4.97, 4.77, 26.49], [-3.32, 3.82, 28.16], [-4.96, 4.78, 29.82], [-6.62, 3.82, 6.81], [-6.62, -3.82, 8.46], [-6.62, 3.82, 10.11], [-6.62, -3.82, 13.4], [-6.62, 3.82, 15.06], [-6.62, -3.82, 16.72], [-6.62, 3.82, 19.96], [-6.62, -3.82, 21.62], [-6.62, 3.82, 23.28], [-6.63, -3.82, 26.5], [-6.62, 3.83, 28.16], [-6.66, -3.8, 29.77], [-6.62, -1.91, 6.81], [-1.65, 4.78, 8.46], [-6.62, -1.91, 10.11], [-1.66, 4.78, 13.4], [-6.62, -1.91, 15.06], [-1.66, 4.78, 16.72], [-6.62, -1.91, 19.96], [-1.66, 4.78, 21.62], [-6.62, -1.91, 23.28], [-1.67, 4.79, 26.49], [-6.64, -1.89, 28.13], [-1.67, 4.79, 29.81], [-1.65, 6.69, 6.81], [-1.65, -0.96, 8.46], [-1.65, 6.69, 10.11], [-1.66, -0.96, 13.4], [-1.66, 6.69, 15.06], [-1.66, -0.96, 16.72], [-1.66, 6.69, 19.96], [-1.66, -0.96, 21.62], [-1.66, 6.69, 23.28], [-1.66, -0.96, 26.47], [-1.67, 6.7, 28.15], [-1.66, -0.95, 29.82], [-2.01, -1.59, 54.69], [-2.02, 5.1, 52.73], [-3.77, 0.3, 52.97], [-5.56, 2.19, 53.0], [-7.94, 1.73, 52.55], [-2.17, -1.62, 50.53], [-6.21, -0.16, 50.54], [-3.77, 0.31, 48.28], [-2.12, 5.08, 48.28], [-7.91, 1.74, 48.28], [-5.43, 2.22, 48.28], [-2.12, -1.6, 46.01], [-6.26, -0.17, 46.01], [-2.12, 5.08, 43.75], [-3.77, 0.31, 43.75], [-5.43, 2.22, 43.75], [-7.91, 1.74, 43.75], [-2.12, -1.6, 41.49], [-6.26, -0.17, 41.49], [-3.77, 0.31, 39.22], [-2.12, 5.08, 39.22], [-7.91, 1.74, 39.22], [-5.43, 2.22, 39.22], [-2.08, -1.59, 36.9], [-6.3, -0.2, 36.91], [-2.25, 5.09, 34.51], [-3.81, 0.26, 34.85], [-5.32, 2.2, 34.71], [-7.91, 1.73, 34.63], [-6.26, -0.17, 32.65], [-2.83, 2.71, 54.69], [-1.19, 0.8, 52.73], [-4.6, 4.6, 52.97], [-4.73, -2.11, 53.0], [-7.12, -2.57, 52.55], [-3.0, 2.68, 50.53], [-5.38, -4.46, 50.54], [-4.6, 4.61, 48.28], [-1.29, 0.78, 48.28], [-7.08, -2.56, 48.28], [-4.6, -2.08, 48.28], [-2.95, 2.7, 46.01], [-5.43, -4.47, 46.01], [-1.29, 0.78, 43.75], [-4.6, 4.61, 43.75], [-4.6, -2.08, 43.75], [-7.08, -2.56, 43.75], [-2.95, 2.7, 41.49], [-5.43, -4.47, 41.49], [-4.6, 4.61, 39.22], [-1.29, 0.78, 39.22], [-7.08, -2.56, 39.22], [-4.6, -2.08, 39.22], [-2.89, 2.69, 36.9], [-5.48, -4.49, 36.92], [-1.4, 0.79, 34.46], [-4.64, 4.57, 34.91], [-4.51, -2.08, 34.68], [-7.07, -2.58, 34.59], [-5.26, -4.51, 32.64]], "largest_force_eV_per_A": 0.026}, "notes_on_the_results": {"warnings": ["Alone, the slab of BaAgP has states deep in its gap, as a face that isn't fully reconstructed does. Its bare levels, the dipole and the work may therefore be far from a real surface's, and so may the line-up where the crystals hardly bond.", "In r²SCAN's narrower gaps the two crystals' bands overlap, so charge that passes between them may make the offsets too small."]}, "run_times": ["structure search with the learned potential PET-MAD and D3 (144 atoms): 103 s on 16 vCPUs (Intel Xeon).", "r²SCAN+rVV10 potentials and edges of a bulk crystal in our DFT code, 2 runs (6 atoms): 5 to 8 s each on 16 vCPUs (AMD EPYC).", "HSE06 band edges of a bulk crystal in our DFT code, 2 runs (6 atoms): 8 to 9 s each on 16 vCPUs (AMD EPYC).", "r²SCAN+rVV10 relaxation of a slab in our DFT code, 2 runs (60 to 144 atoms): 231 to 3,321 s each on 16 vCPUs (AMD EPYC, Intel Xeon).", "r²SCAN+rVV10 single point of a slab in our DFT code (144 atoms): 1,083 s on 60 vCPUs (AMD EPYC).", "r²SCAN+rVV10 relaxation of a slab in our DFT code (84 atoms): 51 s on 16 vCPUs (AMD EPYC).", "r²SCAN+rVV10 single point of a slab in our DFT code (84 atoms): 116 s on 16 vCPUs (AMD EPYC).", "r²SCAN+rVV10 single point of a slab in our DFT code (60 atoms): 248 s on 16 vCPUs (AMD EPYC)."]}